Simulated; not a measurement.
{"series": "CoSi2 (fluorite) with any excess held in solution", "what_changes": "the composition", "about": "These values are gathered from the members' own records, and the series may have further members that aren't given here. A pair of members is compared in the methods that have both. The methods disagree on it if two put it in opposite orders, each by more than any stated margin, and it's otherwise too close to tell if one is within that margin. Signs are counted likewise. A percentage is null where the mean size is within the margin. Agreement between methods doesn't show that they're right.", "quantities": [{"quantity": "the activation energy for carrying Co through the bulk, in the direction where it's least, in eV", "methods_and_checks": ["Plane-wave DFT, on the structures of each member's meta-GGA, which began from a learned potential's search. PBEsol and RPBE are single points. An activation energy is the slope of the net transport's Arrhenius plot at 300 °C, with dilute defects in equilibrium, and includes their formation. In a compound a tracer's can be lower. This method missed its lab check. The main method differed from the measured values of 12 energies of vacancies' formation and migration by 12% on average; 5 elements' activation energies of self-diffusion by 3% on average; 5 elements' diffusion coefficients at high temperatures by a factor of 6.9 on average (all too low); 7 tracers' activation energies in compounds by 27% on average (5 too high); and 4 tracers' diffusion coefficients in compounds by a factor of 110 on average (all too low). Those are in Al, Co, Cu, Mo, MoSi2, Ni2Si, Ni3Al, NiAl, TiAl and W, and we found no firm value for Ru, Rh or Ir. Only the compounds' tracers were outside our limits. Compounds were taken as exactly stoichiometric, though a slight excess of one element can move their energies by more than these misses."], "members": [{"member": "0.2 at.% more Si", "note": "For the Co vacancy: One of its main hops, in some method, has a prefactor that is about a hundredfold or more from our hops' median. We haven't tested whether the harmonic approximation holds there, so what it carries may be far off.", "r²SCAN": 2.76, "PBEsol": 2.55, "RPBE": 2.3}, {"member": "stoichiometric", "r²SCAN": 3.3, "PBEsol": 3.15, "RPBE": 2.92}, {"member": "0.2 at.% more Co", "r²SCAN": 2.66, "PBEsol": 2.55, "RPBE": 2.3}], "agreement": {"margin": 0.05, "all methods": {"on_each_member's_sign": {"agree": 3, "disagree": 0}, "on_each_pair's_order": {"agree": 2, "disagree": 0, "too_close_to_tell": 1}}, "PBEsol against r²SCAN": {"on_each_member's_sign": {"agree": 3, "disagree": 0}, "on_each_pair's_order": {"agree": 2, "disagree": 0, "too_close_to_tell": 1}, "mean_difference": -0.157, "mean_absolute_difference_as_percent_of_the_mean_size": 5.4, "mean_absolute_difference_in_changes_between_members_as_percent_of_their_mean_size": 15.6}, "RPBE against r²SCAN": {"on_each_member's_sign": {"agree": 3, "disagree": 0}, "on_each_pair's_order": {"agree": 2, "disagree": 0, "too_close_to_tell": 1}, "mean_difference": -0.4, "mean_absolute_difference_as_percent_of_the_mean_size": 13.8, "mean_absolute_difference_in_changes_between_members_as_percent_of_their_mean_size": 15.6}}}, {"quantity": "the activation energy for carrying Si through the bulk, in the direction where it's least, in eV", "methods_and_checks": ["Plane-wave DFT, on the structures of each member's meta-GGA, which began from a learned potential's search. PBEsol and RPBE are single points. An activation energy is the slope of the net transport's Arrhenius plot at 300 °C, with dilute defects in equilibrium, and includes their formation. In a compound a tracer's can be lower. This method missed its lab check. The main method differed from the measured values of 12 energies of vacancies' formation and migration by 12% on average; 5 elements' activation energies of self-diffusion by 3% on average; 5 elements' diffusion coefficients at high temperatures by a factor of 6.9 on average (all too low); 7 tracers' activation energies in compounds by 27% on average (5 too high); and 4 tracers' diffusion coefficients in compounds by a factor of 110 on average (all too low). Those are in Al, Co, Cu, Mo, MoSi2, Ni2Si, Ni3Al, NiAl, TiAl and W, and we found no firm value for Ru, Rh or Ir. Only the compounds' tracers were outside our limits. Compounds were taken as exactly stoichiometric, though a slight excess of one element can move their energies by more than these misses."], "members": [{"member": "0.2 at.% more Si", "note": "For the Co vacancy: One of its main hops, in some method, has a prefactor that is about a hundredfold or more from our hops' median. We haven't tested whether the harmonic approximation holds there, so what it carries may be far off.", "r²SCAN": 2.76, "PBEsol": 2.55, "RPBE": 2.3}, {"member": "stoichiometric", "r²SCAN": 3.83, "PBEsol": 3.42, "RPBE": 3.42}, {"member": "0.2 at.% more Co", "r²SCAN": 4.02, "PBEsol": 3.95, "RPBE": 3.38}], "agreement": {"margin": 0.05, "all methods": {"on_each_member's_sign": {"agree": 3, "disagree": 0}, "on_each_pair's_order": {"agree": 2, "disagree": 0, "too_close_to_tell": 1}}, "PBEsol against r²SCAN": {"on_each_member's_sign": {"agree": 3, "disagree": 0}, "on_each_pair's_order": {"agree": 3, "disagree": 0}, "mean_difference": -0.23, "mean_absolute_difference_as_percent_of_the_mean_size": 6.5, "mean_absolute_difference_in_changes_between_members_as_percent_of_their_mean_size": 27.0}, "RPBE against r²SCAN": {"on_each_member's_sign": {"agree": 3, "disagree": 0}, "on_each_pair's_order": {"agree": 2, "disagree": 0, "too_close_to_tell": 1}, "mean_difference": -0.503, "mean_absolute_difference_as_percent_of_the_mean_size": 14.2, "mean_absolute_difference_in_changes_between_members_as_percent_of_their_mean_size": 18.3}}}, {"quantity": "the activation energy for carrying whole formula units through the bulk, in the direction where it's least, in eV", "methods_and_checks": ["Plane-wave DFT, on the structures of each member's meta-GGA, which began from a learned potential's search. PBEsol and RPBE are single points. An activation energy is the slope of the net transport's Arrhenius plot at 300 °C, with dilute defects in equilibrium, and includes their formation. In a compound a tracer's can be lower. This method missed its lab check. The main method differed from the measured values of 12 energies of vacancies' formation and migration by 12% on average; 5 elements' activation energies of self-diffusion by 3% on average; 5 elements' diffusion coefficients at high temperatures by a factor of 6.9 on average (all too low); 7 tracers' activation energies in compounds by 27% on average (5 too high); and 4 tracers' diffusion coefficients in compounds by a factor of 110 on average (all too low). Those are in Al, Co, Cu, Mo, MoSi2, Ni2Si, Ni3Al, NiAl, TiAl and W, and we found no firm value for Ru, Rh or Ir. Only the compounds' tracers were outside our limits. Compounds were taken as exactly stoichiometric, though a slight excess of one element can move their energies by more than these misses."], "members": [{"member": "0.2 at.% more Si", "note": "For the Co vacancy: One of its main hops, in some method, has a prefactor that is about a hundredfold or more from our hops' median. We haven't tested whether the harmonic approximation holds there, so what it carries may be far off.", "r²SCAN": 3.05, "PBEsol": 2.93, "RPBE": 2.7}, {"member": "stoichiometric", "r²SCAN": 3.83, "PBEsol": 3.42, "RPBE": 3.42}, {"member": "0.2 at.% more Co", "r²SCAN": 4.02, "PBEsol": 3.95, "RPBE": 3.38}], "agreement": {"margin": 0.05, "all methods": {"on_each_member's_sign": {"agree": 3, "disagree": 0}, "on_each_pair's_order": {"agree": 2, "disagree": 0, "too_close_to_tell": 1}}, "PBEsol against r²SCAN": {"on_each_member's_sign": {"agree": 3, "disagree": 0}, "on_each_pair's_order": {"agree": 3, "disagree": 0}, "mean_difference": -0.2, "mean_absolute_difference_as_percent_of_the_mean_size": 5.5, "mean_absolute_difference_in_changes_between_members_as_percent_of_their_mean_size": 35.1}, "RPBE against r²SCAN": {"on_each_member's_sign": {"agree": 3, "disagree": 0}, "on_each_pair's_order": {"agree": 2, "disagree": 0, "too_close_to_tell": 1}, "mean_difference": -0.467, "mean_absolute_difference_as_percent_of_the_mean_size": 12.8, "mean_absolute_difference_in_changes_between_members_as_percent_of_their_mean_size": 29.9}}}]}